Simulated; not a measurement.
{"property": "nucleation of a metal on a surface: a small cluster, flat against heaped", "metal": "In", "atoms": 4, "substrate": "θ-TaN(0001), with a full layer of NH in the places of the next N", "series": ["In clusters on θ-TaN(0001), with a full layer of NH in the places of the next N, by the number of atoms", "Clusters of 4 atoms on θ-TaN(0001), with a full layer of NH in the places of the next N, by the metal", "Clusters of 4 In atoms, by the substrate"], "slab": "The slab was cut from the bulk crystal, with 7 atomic layers, and Ta outermost on both sides before its top was covered. The lowest 3 are held at the bulk's places. Its cell has 108 atoms. θ-TaN has the structure of WC, and isn't the usual hexagonal phase, ε. Barrier films are mostly cubic or amorphous. The full, ordered layer is an idealised ending.", "method": "Plane-wave PAW DFT, with a dipole correction, a 3×3 k-mesh and 0.15 eV of Gaussian smearing, from which the energies are extrapolated to none. PBEsol (cutoff 510 eV) chose the structures. r²SCAN+rVV10 (510 eV) and RPBE (510 eV) relaxed those again wherever they give a value, with no wider search. All are on r²SCAN+rVV10's lattice. In the DFT code each final energy had a search for lower electronic states with collinear spins, which doesn't try every magnetic order. There is no spin–orbit, zero-point or thermal term, and no vibrations were calculated. The free atom is in each method's lowest state, which needn't be the real atom's.", "search": "The learned potentials PET-MAD-S v1.6.0 and PET-OMat-S v1.0.0 (with D3) and a third one relaxed 542 random, grown and altered starts, some of them as deep as the lone adatom, and any that split or came within 4.3 Å of its periodic image was dropped. PBEsol at 450 eV on a 2×2 k-mesh shifted off Γ began to relax 28 of their low structures, and went on with 8, of which 3 had the full settings. A potential also chose some of the relaxations' steps, but every structure here ends on DFT's own forces (at most 0.06 eV/Å, or 0.08 in the other relaxed methods).", "definitions": "A cluster is heaped if an atom sits on top of others, or stands over 1.2 Å above one and clearly further from the slab, so an upright one counts. Any other is called flat, and can be tilted, puckered or even three-dimensional. Either may be a saddle. One under which a bond of the slab has parted counts apart, as reacted. Reactions, alloying and defects weren't searched for. But for their difference, the energies are of the lower of flat and heaped, and a positive binding is a gain.", "known_errors": "This method missed our own marks against measurements. In r²SCAN+rVV10, dimers' binding on metals had a median error of 47% (0.09 eV; always guessing the measured median gives 34%), too strong in 6 of 14, with the right sign in 10 of 11 changes over 0.1 eV. Lone atoms' binding, nearly all on metals, had a median error of 26% (0.53 eV; always guessing the measured median gives 15%), too strong in 21 of 26, with the right sign in 48 of 62 changes over 0.1 eV. Whether the flat cluster of six is the lower gave the observed wetting in 50 of 59 pairs, and wrongly said 'wets' in 9 and 'does not wet' in 0, while guessing that metals alone are wetted gets 50. No nitride, silica or passivated face was among these. A search of twice the effort from another seed, on 25 random pairs of this sort, ended over 0.1 eV lower for 8 of 129 structures and as much higher for 1 (by at most 1.2 eV, or 11% of that one's binding against free atoms). It found 6 forms that the first hadn't, and missed 3. With a denser mesh (and a metal one layer thicker) or a wider sheet, the binding per atom of 12 clusters of four against free atoms moved by at most 0.09 eV (2%). Heaped less flat moved by at most 0.11 eV (10% of its mean size), but for one case whose new search missed the lowest heap, by 2.0 eV.", "doubts": ["Some of these results are doubtful; see the notes after them."], "energies_eV": {"heaped less flat, for the whole cluster (positive if flat is lower)": {"PBEsol": -0.01, "r²SCAN+rVV10": -0.01}, "binding per atom, against lone adatoms": {"PBEsol": -0.21, "r²SCAN+rVV10": -0.26, "RPBE": -0.21}, "binding of the last atom, against a lone adatom": {"PBEsol": -0.35, "r²SCAN+rVV10": -0.42, "RPBE": -0.27}, "binding per atom, against free atoms": {"PBEsol": 1.8, "r²SCAN+rVV10": 1.88, "RPBE": 0.97}, "binding against two clusters, of 2 and 2 atoms": {"PBEsol": -0.38, "r²SCAN+rVV10": -0.43, "RPBE": -0.31}}, "agreement_on_the_sign": {"heaped less flat, for the whole cluster (positive if flat is lower)": "too close to tell, as a value is within 0.05 eV of zero", "binding per atom, against lone adatoms": "all 3 methods agree"}, "changes_of_form": ["In RPBE the flat cluster became heaped."], "structures_in_PBEsol": {"surface_cell_ang": [[10.15, 0.0], [-5.07, 8.79]], "flat": {"shape": "planar", "raised_atoms": 0, "distances_between_neighbours_ang": [3.08, 3.08, 3.08], "each_atom's_nearest_in_the_slab_ang": ["H 2.37, H 2.41, N 2.47, N 2.50, N 2.57, H 2.59", "H 2.54, H 2.54, H 2.54, N 2.57, N 2.57, N 2.58", "H 2.37, H 2.41, N 2.47, N 2.51, N 2.57, H 2.58", "H 2.37, H 2.41, N 2.47, N 2.51, N 2.57, H 2.59"], "heights_over_the_clean_slab's_highest_atom_but_H_ang": [1.91, 2.06, 1.91, 1.91], "largest_move_of_a_slab_atom_but_H_ang": 0.13, "bader_charge_e": 1.9, "atoms'_Hirshfeld_moments_muB": [0.0, 0.0, 0.0, 0.0], "moment_of_the_cell_muB": 0.0, "work_function_eV": 3.34, "binding_within_the_cluster_lifted_off_and_frozen_eV": 4.52, "binding_of_that_frozen_cluster_to_the_slab_eV": 2.67, "distance_to_its_periodic_image_ang": 4.8, "atoms_from_its_middle_ang": ["In -0.12 3.07 -0.04", "In 0.00 0.00 0.12", "In 2.72 -1.43 -0.04", "In -2.60 -1.64 -0.04"], "nearest_slab_atoms_ang": ["H 1.15 4.84 -0.98", "H -4.76 -1.42 -0.98", "H 3.61 -3.42 -0.98", "H -2.32 3.01 -1.01", "H -1.45 -3.52 -1.01", "H 3.77 0.51 -1.01", "N -1.66 -3.00 -1.87", "N 3.42 0.06 -1.87", "N -1.77 2.93 -1.87", "N 0.87 4.44 -1.89", "N -4.28 -1.47 -1.89", "N 3.41 -2.97 -1.89", "H 1.62 1.50 -1.14", "H -2.11 0.64 -1.14", "H 0.49 -2.15 -1.14", "N 0.87 -1.46 -1.82", "N 0.83 1.48 -1.82", "N -1.70 -0.02 -1.82", "Ta -0.01 2.94 -3.12", "Ta 2.55 -1.46 -3.12", "Ta -2.54 -1.48 -3.12", "Ta 0.00 0.00 -3.12"]}, "heaped": {"shape": "three-dimensional", "raised_atoms": 1, "distances_between_neighbours_ang": [3.08, 3.08, 3.27, 3.32], "each_atom's_nearest_in_the_slab_ang": ["N 2.26, N 2.28, H 2.43, H 2.48, H 2.51, N 2.51", "N 2.26, N 2.28, H 2.43, H 2.48, N 2.50, H 2.51", "H 2.39, H 2.39, H 2.42, N 2.45, N 2.45, H 2.59, N 2.80", "H 3.04"], "heights_over_the_clean_slab's_highest_atom_but_H_ang": [1.72, 1.72, 1.92, 3.95], "largest_move_of_a_slab_atom_but_H_ang": 0.11, "bader_charge_e": 1.85, "atoms'_Hirshfeld_moments_muB": [0.0, 0.0, 0.0, 0.0], "moment_of_the_cell_muB": 0.0, "work_function_eV": 3.34, "binding_within_the_cluster_lifted_off_and_frozen_eV": 4.82, "binding_of_that_frozen_cluster_to_the_slab_eV": 2.38, "distance_to_its_periodic_image_ang": 6.4, "atoms_from_its_middle_ang": ["In -2.09 0.34 -0.61", "In 0.75 1.98 -0.61", "In 1.33 -2.30 -0.41", "In 0.01 -0.02 1.62"], "nearest_slab_atoms_ang": ["N -2.73 -1.09 -2.23", "N 2.31 1.82 -2.23", "N -2.75 1.81 -2.22", "N -0.19 3.29 -2.22", "H -0.80 -2.74 -1.40", "H 2.78 -0.68 -1.40", "H 2.46 -4.25 -1.28", "H 0.13 -0.23 -1.41", "N -0.26 -2.55 -2.25", "N 2.34 -1.05 -2.25", "H -3.11 2.43 -1.47", "H -0.54 3.91 -1.47", "N -0.18 0.32 -2.24", "H 3.07 1.80 -1.53", "H -3.09 -1.76 -1.53", "N 2.36 -4.08 -2.29", "Ta 1.49 -2.57 -3.50", "H -5.24 0.35 -1.29", "H 2.32 4.72 -1.29", "Ta -3.61 0.36 -3.54", "Ta 1.49 3.31 -3.54"]}}, "lone_adatom": {"binding_against_the_free_atom_eV": {"PBEsol": 2.01, "r²SCAN+rVV10": 2.14, "RPBE": 1.17}, "in_PBEsol": {"each_atom's_nearest_in_the_slab_ang": ["N 2.38, N 2.38, N 2.38, H 2.48, H 2.48, H 2.48"], "heights_over_the_clean_slab's_highest_atom_but_H_ang": [1.74], "largest_move_of_a_slab_atom_but_H_ang": 0.07, "bader_charge_e": 0.61, "atoms'_Hirshfeld_moments_muB": [0.0], "moment_of_the_cell_muB": 0.0, "work_function_eV": 3.23}}, "free_atom's_unpaired_electrons": {"PBEsol": 1.0, "r²SCAN+rVV10": 1.0, "RPBE": 1.0}, "clean_slab_in_PBEsol": {"work_function_eV": 2.85}, "other_runs": "Those of the lone adatom, the clean slab and the other references are in this pair's record of two atoms, and each smaller cluster's in its own.", "notes_on_the_results": {"doubts": ["The program questioned the state or energy of the lone adatom in r²SCAN+rVV10 (unconfirmed_state), the flat cluster of 3 in r²SCAN+rVV10 (unconfirmed_state), the flat cluster in r²SCAN+rVV10 (unconfirmed_state) and the clean slab in r²SCAN+rVV10 (lower_energy_magnetic_state).", "The clean slab is magnetic in r²SCAN+rVV10, which may be an artefact, and the energies there include whatever of that magnetism the metal quenches."]}, "run_times": ["relaxations with a learned potential, and not DFT, 5 runs (112 atoms): 1 to 21 s each on one shared H100.", "search for a cluster's structures on the learned potential PET-MAD-S v1.6.0 (112 atoms): 377 s on 8 vCPUs (Intel Xeon).", "search for a cluster's structures on the learned potential PET-OMat-S v1.0.0 (112 atoms): 552 s on 8 vCPUs (AMD EPYC).", "PBEsol points of a first look at a cluster, in the DFT code, 7 runs (112 atoms): 94 to 162 s each on 8 vCPUs (AMD EPYC, AMD EPYC 9755, Intel Xeon).", "PBEsol points of a first look at a cluster (first steps chosen on PET-MAD-S v1.6.0, corrected to them), in the DFT code, 10 runs (112 atoms): 108 to 228 s each on 8 vCPUs (AMD EPYC, Intel Xeon).", "PBEsol points of a first look at a cluster (first steps chosen on PET-OMat-S v1.0.0, corrected to them), in the DFT code, 11 runs (112 atoms): 105 to 305 s each on 8 vCPUs (AMD EPYC, AMD EPYC 9755, Intel Xeon).", "PBEsol points that relax a cluster (first steps chosen on PET-MAD-S v1.6.0, corrected to them), in the DFT code (112 atoms): 888 s on 8 vCPUs (AMD EPYC).", "PBEsol points that relax a cluster (first steps chosen on PET-OMat-S v1.0.0, corrected to them), in the DFT code (112 atoms): 316 s on 8 vCPUs (AMD EPYC).", "PBEsol points that relax a cluster, in the DFT code (112 atoms): 181 s on 8 vCPUs (AMD EPYC).", "PBEsol points that relax a cluster, with the search for lower states (first steps chosen on PET-OMat-S v1.0.0, corrected to them), in the DFT code (112 atoms): 448 s on 32 vCPUs (AMD EPYC).", "PBEsol points that relax a cluster, with the search for lower states, in the DFT code, 2 runs (112 atoms): 1,081 to 1,227 s each on 32 vCPUs (AMD EPYC, Intel Xeon).", "search for a cluster's structures at the lone adatom's depth, on the learned potential PET-MAD-S v1.6.0 (112 atoms): 215 s on 16 vCPUs (AMD EPYC).", "search for a cluster's structures at the lone adatom's depth, on the learned potential PET-OMat-S v1.0.0 (112 atoms): 142 s on 16 vCPUs (AMD EPYC).", "r²SCAN+rVV10 points that relax a cluster, with the search for lower states (first steps chosen on PET-OMat-S v1.0.0, corrected to them), in the DFT code (112 atoms): 2,752 s on 32 vCPUs (AMD EPYC).", "RPBE points that relax a cluster, with the search for lower states (first steps chosen on PET-OMat-S v1.0.0, corrected to them), in the DFT code (112 atoms): 1,143 s on 32 vCPUs (AMD EPYC).", "PBEsol single points of a cluster lifted off its slab, with the search for lower states, in the DFT code, 2 runs (4 atoms): 76 to 131 s each on 8 vCPUs (AMD EPYC 9755, Intel Xeon).", "r²SCAN+rVV10 points that relax a cluster, with the search for lower states, in the DFT code (112 atoms): 5,621 s on 32 vCPUs (Intel Xeon).", "RPBE points that relax a cluster, with the search for lower states, in the DFT code (112 atoms): 1,745 s on 32 vCPUs (AMD EPYC)."]}